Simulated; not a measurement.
{"formula": "Sr2Pd5Cu5", "space_group": "Pmmm", "property": "orbital make-up of the electronic states", "method": {"name": "r²SCAN, with Löwdin's projections of the states", "program": "our DFT code", "known_error": "In our tests on 61 crystals, our DFT code and VASP agreed within 0.05 eV on a centre and 1 point on a share nine times in ten, but another choice of orbitals often changes a share by 10 to 60% of itself, and typically moves a centre by 0.1 eV, or by 0.3 for an early metal's d and 0.7 for a metal's p."}, "notes": ["Our DFT code projects the states on free atoms' orbitals, made orthogonal by Löwdin's method, and our own script averages over energy, so counts and shares are approximate.", "A shell's centre is the mean energy of the middle 80% of its filled states, over all its element's atoms, and its marks are the means around their 10% and 90% points. Its count includes its share of the bonds, so a formally empty shell has one too.", "Energies are from the Fermi level, and states are counted down to −12 eV. A shell may have gaps between its marks, so its centre is a mean and needn't be a level. Weight in a distant band can pull a mark far out, and the centre too.", "Densities of states are of both spins, and are converged to about 5%, except beside narrow peaks and in dips. Those at the Fermi level are averaged over about 0.1 eV, so beside a steep edge they take in its tail.", "The empty d shell of Sr is projected on for the shares, and not for the counts.", "The d shell of Sr is wide enough to take in part of the neighbours' states, so its weight at the Fermi level can be too high."], "caution": "Some of these results are doubtful; see the notes after them.", "values": {"filled_shells": {"Pd 4d": {"electrons_per_atom": 9.5, "centre_eV": -2.6, "lower_mark_eV": -4.3, "upper_mark_eV": -1.0}, "Cu 3d": {"electrons_per_atom": 9.8, "centre_eV": -2.45, "lower_mark_eV": -3.8, "upper_mark_eV": -1.3}}, "states_at_the_fermi_level_per_eV_per_atom": 0.24, "mean_states_per_eV_per_atom_in_ranges_from_the_fermi_level": {"−1.5 to 0 eV": 1.1, "−0.3 to 0 eV": 0.35, "0 to 0.3 eV": 0.22, "0 to 1.5 eV": 0.28}, "shares_at_the_fermi_level_percent": {"Pd 4d": 30, "Cu 3d": 13, "Sr 4d": 9, "the rest": 48}, "states_at_the_fermi_level_per_eV_per_atom_of_its_element": {"Sr 4d": 0.13, "Pd 4d": 0.18, "Cu 3d": 0.073}}, "structure": {"cell": {"a": 4.04, "b": 5.518, "c": 9.186}, "sites": [["Sr", "1a", 0, 0, 0], ["Sr", "1g", 0, 0.5, 0.5], ["Pd", "1d", 0.5, 0, 0.5], ["Pd", "4v", 0.5, 0.2514, 0.2417], ["Cu", "1f", 0.5, 0.5, 0], ["Cu", "2q", 0, 0, 0.3317], ["Cu", "2r", 0, 0.5, 0.1535]], "relaxed_in": "r²SCAN", "starting_structure": "a guess, made by putting other elements into another crystal's structure, and relaxing or resizing it with learned potentials"}, "ground_state": {"method": "r²SCAN", "program": "our DFT code", "energy_above_hull_meV_per_atom": 0, "magnetic_order": "none"}, "notes_on_the_results": {"notes": ["Within 1.5 eV of the Fermi level the density of states, per eV and atom and averaged over about 0.1 eV, is highest (3.21) at the lower end of that range. Within 1.5 eV of the Fermi level it is lowest (0.22) at +0.15 eV.", "The rest of the states lies in shells that aren't named, such as most elements' outer s, or in no orbital, as between the atoms. At the Fermi level it is so large that the named shells are a poor description. Most metals' empty p shells aren't projected on, so their neighbours' counts and shares take in part of that weight.", "The remaining notes are on the crystal's structure and ground state.", "Learned potentials relaxed some other structures of this formula and put them higher, and DFT didn't calculate them, so one may still be lower."]}, "run_times": {"this_property": ["Our DFT code, r²SCAN single point with density of states, 2 runs (12 atoms, 252 k-points, 1,344-point k-mesh for the density of states): 57 to 71 s each on 16 vCPUs (Intel Xeon).", "Of these, the runs added for the analysis of the shells (methods run: r²SCAN) used 19 vCPU-minutes.", "Of these, the runs added for the analysis of the Fermi level (methods run: r²SCAN) used 15 vCPU-minutes.", "A calculation may also rest on runs that weren't added for it."]}}